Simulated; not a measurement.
{"material": "amorphous Ge₂₆Si₆S₃₇.₄Se₃₀.₆", "family": "chalcogenide glasses", "design": {"Ge": 26, "As": 0, "Sb": 0, "Si": 6, "Ga": 0, "chalcogens": {"S": 55, "Se": 45}}, "nominal_atomic_percent": {"Ge": 26, "Si": 6, "S": 37.4, "Se": 30.6}, "method": "One small cell of this glass, which a learned potential quenched from the melt. r²SCAN-D3 in the DFT code relaxed the atoms without spin, in a cell whose volume the potential had set, and HSE06 was run on the result. A gap lies between a cell's highest filled and lowest empty levels at Γ. The gap without tail states leaves about four orbitals per hundred atoms out of each band. The formation energy is from the elements' crystals, with no correction. The quench is many orders of magnitude faster than any real melt's, and the glass has no hydrogen or pores, so a deposited film may be denser or lighter. This composition may crystallise or unmix when it is really melted. In tests r²SCAN-D3 lowered the potential's resting cells by 20 to 75 meV/atom, so the potential's structures are approximate.", "check_against_measurements": "None of these values has been checked against measurements.", "atoms_in_the_cell": {"Ge": 21, "S": 30, "Se": 25, "Si": 5}, "shows_crystalline_order": false, "formation_energy_ev_per_atom": -0.265, "r2scan_gap_ev": 1.312, "r2scan_gap_without_tail_states_ev": 2.216, "hse06_gap_ev": 1.981, "hse06_gap_without_tail_states_ev": 2.876, "relaxation": {"converged": true, "steps": 20, "energy_change_ev": -1.807, "largest_force_left_ev_per_angstrom": 0.054}, "structure_from_the_learned_potential": {"cubic_cell_side_angstrom": 13.719, "positions_angstrom": {"Ge": [[6.169, 4.058, 11.337], [5.371, 7.112, 9.183], [13.184, 4.972, 8.694], [10.904, 10.894, 10.113], [12.627, 13.373, 11.811], [3.146, 11.321, 0.643], [9.321, 7.26, 2.452], [7.999, 12.511, 8.711], [12.699, 8.054, 2.759], [0.097, 13.212, 5.295], [7.76, 3.722, 3.472], [4.78, 6.971, 5.453], [13.521, 3.387, 11.954], [3.194, 12.51, 3.545], [6.666, 3.239, 8.382], [9.395, 5.486, 8.308], [12.124, 5.753, 0.579], [3.027, 4.558, 13.593], [4.595, 9.13, 11.848], [11.466, 8.078, 7.646], [12.33, 2.746, 6.086]], "S": [[12.291, 3.556, 0.118], [10.773, 9.101, 2.857], [0.901, 11.469, 6.459], [4.181, 8.239, 3.696], [8.31, 3.55, 1.163], [5.577, 5.605, 1.999], [12.519, 0.636, 6.753], [3.808, 7.292, 10.954], [7.819, 4.382, 6.908], [7.015, 12.836, 10.685], [0.145, 8.647, 0.898], [1.933, 2.924, 12.282], [11.146, 3.186, 4.235], [12.507, 5.833, 2.777], [7.053, 10.507, 8.355], [4.412, 11.615, 5.228], [6.914, 5.775, 12.543], [11.345, 10.041, 6.57], [0.077, 7.001, 13.396], [5.85, 2.34, 3.284], [10.126, 6.759, 6.503], [4.153, 10.865, 10.509], [1.985, 12.152, 12.631], [10.208, 12.496, 8.713], [7.654, 0.263, 7.067], [11.398, 3.764, 7.935], [6.832, 9.319, 11.665], [10.535, 13.206, 12.656], [4.046, 9.288, 0.286], [13.165, 5.329, 10.893]], "Se": [[10.53, 8.57, 9.779], [1.868, 0.672, 4.252], [7.385, 8.756, 1.792], [4.497, 13.017, 1.609], [5.724, 1.235, 7.492], [9.357, 1.958, 4.356], [3.697, 7.674, 7.42], [0.305, 8.438, 4.682], [0.456, 13.36, 13.65], [0.739, 3.714, 5.739], [12.408, 11.937, 3.873], [7.094, 7.484, 5.35], [12.67, 1.659, 10.521], [10.073, 6.764, 0.086], [4.789, 4.47, 9.401], [1.371, 3.732, 8.011], [1.768, 10.913, 2.522], [13.154, 11.512, 10.404], [5.123, 2.9, 13.188], [9.942, 11.125, 12.291], [13.64, 7.146, 7.837], [7.894, 2.784, 10.356], [4.109, 4.698, 5.244], [2.626, 3.475, 2.092], [6.356, 11.13, 4.294]], "Si": [[13.107, 10.386, 5.419], [6.56, 4.462, 0.482], [6.271, 10.867, 10.302], [6.23, 8.873, 3.743], [4.594, 4.021, 3.094]]}}, "structure_relaxed_by_dft": {"cubic_cell_side_angstrom": 13.719, "positions_angstrom": {"Ge": [[6.328, 3.98, 10.99], [5.338, 7.234, 8.927], [13.268, 4.916, 8.967], [10.413, 10.846, 10.376], [12.215, 13.17, 12.108], [2.825, 11.248, 0.463], [9.29, 7.007, 2.272], [7.708, 12.622, 8.665], [12.526, 7.785, 3.245], [0.443, 13.115, 5.509], [8.524, 4.549, 2.964], [4.705, 7.213, 5.217], [13.588, 3.017, 12.165], [3.359, 12.398, 3.302], [6.811, 3.255, 8.082], [9.595, 5.385, 8.383], [12.43, 5.547, 0.884], [2.958, 4.036, 13.592], [4.167, 9.17, 11.506], [11.379, 8.13, 7.963], [12.657, 2.671, 6.253]], "S": [[12.934, 3.399, 0.58], [10.428, 8.421, 3.607], [1.167, 11.305, 6.629], [4.319, 8.57, 3.469], [8.246, 3.547, 0.932], [5.453, 5.819, 1.389], [13.236, 0.684, 7.114], [3.658, 7.24, 10.601], [8.046, 4.599, 6.884], [6.466, 13.094, 10.454], [13.102, 8.619, 1.196], [1.964, 2.358, 12.263], [11.708, 2.436, 4.212], [12.541, 5.574, 3.124], [6.624, 10.74, 8.161], [4.905, 11.864, 4.871], [7.096, 5.749, 12.105], [11.5, 10.117, 6.963], [0.326, 7.018, 0.335], [6.653, 3.886, 4.047], [10.28, 6.75, 6.666], [3.629, 10.947, 10.232], [1.632, 12.336, 12.626], [9.891, 12.522, 8.966], [7.795, 0.356, 6.94], [11.564, 3.626, 8.071], [6.364, 9.614, 11.488], [10.048, 13.201, 12.695], [3.342, 9.158, 13.56], [13.165, 5.007, 11.187]], "Se": [[9.94, 8.601, 9.825], [2.174, 0.525, 4.358], [7.609, 8.593, 1.61], [4.446, 12.814, 1.23], [5.867, 1.401, 6.95], [9.53, 2.713, 4.257], [3.61, 7.689, 7.231], [0.321, 8.347, 4.956], [13.705, 13.084, 0.225], [0.82, 4.066, 5.911], [12.473, 11.96, 4.279], [7.067, 7.555, 5.242], [12.246, 1.525, 10.934], [10.348, 6.49, 0.186], [4.939, 4.462, 9.126], [1.508, 3.877, 8.143], [1.744, 10.839, 2.505], [12.707, 11.338, 10.677], [5.274, 2.904, 12.855], [9.456, 11.087, 12.543], [13.504, 7.244, 8.545], [8.01, 2.628, 10.032], [3.619, 5.208, 4.539], [3.706, 2.701, 1.965], [6.708, 11.224, 3.769]], "Si": [[13.209, 10.334, 5.713], [6.606, 4.581, 0.118], [5.753, 11.11, 10.085], [6.403, 8.947, 3.551], [4.918, 4.361, 2.884]]}}, "run_times": ["a learned potential's quench at 0.5 K/ps in LAMMPS, 4 melts to a run, 4 runs (399 to 401 atoms): 4,476 to 5,043 s each on 4 vCPUs (Intel Xeon).", "a learned potential's quench of 6 small cells in LAMMPS (81 atoms): 229 s on 4 vCPUs (AMD EPYC).", "r²SCAN-D3 relaxation, 6 runs (79 to 82 atoms): 95 to 270 s each on 16 vCPUs (AMD EPYC).", "r²SCAN-D3 single point, 6 runs (79 to 82 atoms): 13 to 20 s each on 16 vCPUs (AMD EPYC).", "HSE06 single point, 6 runs (79 to 82 atoms): 21 to 45 s each on 16 vCPUs (AMD EPYC)."]}